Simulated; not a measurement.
{"material": "Fm-3m HfC(100) on P6₃/mmc WSe₂(0001)", "family": "metals on semiconductors and insulators", "design": {"substrate": "WSe2", "film": "HfC", "fit": 1}, "method": "One abrupt interface between two stoichiometric slabs in vacuum, at 0 K, with the film strained to the substrate. Each crystal was relaxed beforehand in r²SCAN+rVV10 in VASP. The learned potential PET-MAD ranked its faces and endings, and with D3 chose the arrangement, and but for a ferromagnet set the film's thinning and inner displacements and each slab's far face, which DFT holds as they are. r²SCAN+rVV10 in our DFT code (PAW, 480 eV, dipole correction) relaxed up to 6 Å on each side of the interface, and the same atoms of each slab alone, for up to three pairs of endings. The values are those of the pair with the highest work of separation less what its two cuts cost in the potential. Band edges are those of the unstrained bulk crystals in HSE06, plus any spin–orbit shift from r²SCAN in VASP, lined up by the atoms' potentials in each slab's middle, and followed to the interface along any field there.", "check_against_measurements": {"summary": "The barriers were compared with published measurements on 249 pairs, whatever face was measured and with a pair's two barriers related by its measured gap, and were 0.45 eV off for electrons and 0.53 for holes (root mean square), with the largest misses on wide gaps. Their differences between two substrates under one metal beat predicting none, though for electrons only narrowly without the gaps of over 5 eV, but those between two metals on one substrate didn't: they were 0.44 eV off against 0.38, though 70% of those measured at 0.2 eV or more had the right sign. The works were compared with those of 62 pairs, mostly from liquid drops on ceramics or glass and then raised by 28% (the median by which the solid metals' calculated surface energies exceed their liquids' measured surface tensions), and were 0.76 J/m² too high on average, most of all on nitrides, SiC and diamond, and their differences were worse than predicting none (1.04 against 0.54 J/m²). The dipole is unchecked. Where two metals' barriers were calculated to differ by 0.65 eV or more, the measured difference was typically a third of that, so a ranking of metals is the calculation's, and may not hold in real contacts. The 25 electron barriers that were calculated at 0.6 eV or less, with 1.5 eV or more for holes, were 0.5 eV too low on average. About a fifth of the library was added after this comparison: most of its magnets, ordered alloys and semimetals, every crystal of over 24 atoms, and those with Pr, Nd or a noble gas. Eleven electron barriers with those metals, seven of them Cr's, were then 0.77 eV off, or 0.43 without Cr on BN, which was 2.2 eV too low. Three more were stopped unfinished.", "properties": {"electron barrier": {"bar": "missed, with an error in a change of substrate of 0.63 eV, against a bar of 0.40 and 1.31 for predicting no change", "least_change_taken_as_resolved": "0.65 eV"}, "hole barrier": {"bar": "missed, with an error in a change of substrate of 0.80 eV, against a bar of 0.40 and 1.71 for predicting no change", "least_change_taken_as_resolved": "0.8 eV"}}, "failed": {"a barrier's change between two metals on one substrate": "an error of 0.44 eV, against a bar of 0.40 and 0.38 for predicting no change", "work of separation": "an error in a change of 1.04 J/m², against a bar of 0.45 and 0.54 for predicting no change"}}, "warnings": ["Nothing tests whether the two crystals would react, or whether this interface could be grown. Other faces, endings or oxygen contents can give very different values."], "caution": "Some of these results are doubtful; see the notes after them.", "substrate": {"formula": "WSe2", "space_group": "P6_3/mmc", "lattice_lengths_A": [3.299, 3.299, 13.083], "face": "(0001)", "cells_in_the_ending": 1, "outer_planes_before_relaxing": "Se, W at 1.7 Å", "hse06_gap_eV": 1.42, "spin_orbit_coupling_included": true, "bare_ionisation_energy_eV": 5.12, "bare_electron_affinity_eV": 3.7}, "film": {"formula": "HfC", "space_group": "Fm-3m", "lattice_lengths_A": [4.632, 4.632, 4.632], "face": "(100)", "cells_in_the_ending": 1, "outer_planes_before_relaxing": "HfC, HfC at 2.3 Å", "bare_work_function_eV": 4.25}, "fit": "7 cells of HfC(100) on 8 of WSe₂(0001), with [011] along [11-20], in 75.4 Å² and 166 atoms; the film is strained by +0.7% and −0.3% in the plane and +0.1% along its normal", "values": {"electron_barrier_eV": 0.45, "hole_barrier_eV": 0.96, "work_of_separation_J_per_m2": 0.53, "shortest_distance_across_A": 3.08, "interface_dipole_eV": 0.1}, "standard_errors": {}, "definitions": {"electron_barrier_eV": "The substrate's conduction edge less the Fermi level.", "hole_barrier_eV": "The Fermi level less the substrate's valence edge.", "work_of_separation_J_per_m2": "The energy to part the interface into two relaxed slabs, with the film still strained.", "shortest_distance_across_A": "The shortest distance between an atom of the substrate and one of the film.", "interface_dipole_eV": "How far joining raises the film's levels against the substrate's, from where a common vacuum level puts them."}, "search": ["the learned potential PET-MAD, with D3's dispersion, relaxed 32 placings, and has a work of separation of 0.70 J/m² for this one", "WSe₂ ends, before relaxing and in one cell of its face, in Se, W at 1.7 Å", "HfC ends, before relaxing and in one cell of its face, in HfC, HfC at 2.3 Å"], "other_endings": [], "bonding": "shortest distance across 3.08 Å (Hf–Se, the film's atom first); contacts within 1.17 times their covalent radii and 0.7 Å of both atoms' shortest: Hf–Se 6.6 per nm² at 3.08–3.34 Å", "structure": {"cell_A": [[3.299, 0.0, 0.0], [0.0, 22.858, 0.0], [0.0, 0.0, 50.4]], "symbols": "Se W Se Se W Se Se W Se Se W Se Se W Se Se W Se Se W Se Se W Se Se W Se Se W Se Se W Se Se W Se Se W Se Se W Se Se W Se Se W Se Se W Se Se W Se Se W Se Se W Se Se W Se Se W Se Se W Se Se W Se Se W Se Se W Se Se W Se Se W Se Se W Se Se W Se Se W Se Se W Se Hf C Hf C Hf C Hf C Hf C Hf C Hf C Hf C Hf C Hf C Hf C Hf C Hf C Hf C Hf C Hf C Hf C Hf C Hf C Hf C Hf C Hf C Hf C Hf C Hf C Hf C Hf C Hf C Hf C Hf C Hf C Hf C Hf C Hf C Hf C", "substrate_atoms": 96, "positions_from_the_learned_potential_A": [[1.66, 0.95, 7.48], [0.0, 1.9, 9.14], [1.65, 0.95, 10.8], [3.3, 1.9, 14.12], [1.65, 0.95, 15.78], [3.3, 1.9, 17.45], [1.65, 0.95, 20.66], [3.3, 1.9, 22.32], [1.65, 0.95, 23.99], [3.27, 1.89, 27.42], [1.61, 0.98, 29.11], [3.25, 2.0, 30.73], [0.01, 3.8, 7.48], [1.65, 4.76, 9.14], [0.0, 3.8, 10.8], [1.65, 4.76, 14.12], [3.3, 3.81, 15.78], [1.65, 4.76, 17.45], [3.3, 3.81, 20.66], [1.65, 4.76, 22.32], [3.3, 3.81, 23.99], [1.64, 4.73, 27.3], [3.29, 3.86, 29.02], [1.66, 4.89, 30.62], [1.66, 6.66, 7.48], [0.0, 7.61, 9.14], [1.65, 6.66, 10.8], [-0.0, 7.62, 14.12], [1.65, 6.67, 15.78], [-0.0, 7.62, 17.45], [1.65, 6.67, 20.66], [-0.0, 7.62, 22.32], [1.65, 6.67, 23.99], [3.28, 7.6, 27.17], [1.62, 6.71, 28.88], [3.26, 7.71, 30.5], [0.01, 9.52, 7.48], [1.65, 10.47, 9.14], [0.0, 9.52, 10.8], [1.65, 10.48, 14.12], [3.3, 9.52, 15.78], [1.65, 10.48, 17.45], [3.3, 9.52, 20.66], [1.65, 10.48, 22.32], [3.3, 9.52, 23.99], [1.64, 10.49, 27.11], [3.29, 9.54, 28.78], [1.65, 10.47, 30.44], [1.66, 12.37, 7.48], [0.0, 13.33, 9.14], [1.65, 12.37, 10.8], [-0.0, 13.33, 14.12], [1.65, 12.38, 15.78], [-0.0, 13.33, 17.45], [1.65, 12.38, 20.66], [-0.0, 13.33, 22.32], [1.65, 12.38, 23.99], [3.27, 13.38, 27.16], [1.62, 12.37, 28.8], [3.26, 13.25, 30.49], [0.01, 15.23, 7.48], [1.65, 16.18, 9.14], [0.0, 15.23, 10.8], [1.65, 16.19, 14.12], [-0.0, 15.24, 15.78], [1.65, 16.19, 17.45], [-0.0, 15.24, 20.66], [1.65, 16.19, 22.32], [-0.0, 15.24, 23.99], [1.64, 16.23, 27.29], [3.29, 15.21, 28.92], [1.65, 16.08, 30.61], [1.66, 18.09, 7.48], [0.0, 19.04, 9.14], [1.65, 18.09, 10.8], [3.3, 19.05, 14.12], [1.65, 18.1, 15.78], [3.3, 19.05, 17.45], [1.65, 18.1, 20.66], [3.3, 19.05, 22.32], [1.65, 18.1, 23.99], [3.27, 19.07, 27.41], [1.61, 18.06, 29.05], [3.25, 18.98, 30.73], [0.01, 20.95, 7.48], [1.65, 21.9, 9.14], [0.0, 20.95, 10.8], [1.65, 21.91, 14.12], [3.3, 20.95, 15.78], [1.65, 21.91, 17.45], [3.3, 20.95, 20.66], [1.65, 21.91, 22.32], [3.3, 20.95, 23.99], [1.64, 21.91, 27.46], [3.29, 20.95, 29.12], [1.66, 21.92, 30.77], [2.4, 5.57, 42.84], [0.75, 3.93, 42.92], [0.75, 3.93, 40.59], [2.39, 5.56, 40.64], [2.4, 5.57, 38.31], [0.75, 3.93, 38.31], [0.75, 3.93, 36.02], [2.39, 5.56, 35.98], [2.38, 5.55, 33.74], [0.74, 3.91, 33.74], [2.4, 2.3, 42.84], [0.75, 0.67, 42.92], [0.75, 0.67, 40.59], [2.39, 2.3, 40.64], [2.4, 2.3, 38.31], [0.75, 0.67, 38.31], [0.75, 0.67, 36.02], [2.4, 2.29, 35.99], [2.41, 2.29, 33.75], [0.75, 0.66, 33.75], [2.4, 21.89, 42.84], [0.75, 20.26, 42.92], [0.75, 20.26, 40.59], [2.39, 21.89, 40.64], [2.4, 21.89, 38.31], [0.75, 20.26, 38.31], [0.75, 20.27, 36.02], [2.39, 21.89, 35.99], [2.38, 21.9, 33.75], [0.75, 20.27, 33.74], [2.4, 18.63, 42.84], [0.75, 16.99, 42.92], [0.75, 17.0, 40.59], [2.39, 18.63, 40.64], [2.4, 18.63, 38.31], [0.75, 17.0, 38.31], [0.74, 17.0, 36.02], [2.4, 18.63, 35.99], [2.42, 18.64, 33.75], [0.74, 17.01, 33.74], [2.4, 15.36, 42.84], [0.75, 13.73, 42.92], [0.75, 13.73, 40.59], [2.39, 15.36, 40.64], [2.4, 15.36, 38.31], [0.75, 13.73, 38.31], [0.75, 13.74, 36.01], [2.39, 15.37, 35.98], [2.38, 15.38, 33.74], [0.76, 13.74, 33.73], [2.4, 12.1, 42.84], [0.75, 10.46, 42.92], [0.75, 10.47, 40.59], [2.39, 12.1, 40.64], [2.4, 12.1, 38.31], [0.75, 10.46, 38.31], [0.75, 10.47, 36.01], [2.4, 12.1, 35.97], [2.4, 12.11, 33.74], [0.73, 10.46, 33.72], [2.4, 8.83, 42.84], [0.75, 7.2, 42.92], [0.75, 7.2, 40.59], [2.39, 8.83, 40.64], [2.4, 8.83, 38.31], [0.75, 7.2, 38.31], [0.75, 7.19, 36.01], [2.39, 8.83, 35.97], [2.4, 8.83, 33.74], [0.76, 7.18, 33.73]], "relaxed_positions_A": [[1.66, 0.95, 7.48], [0.0, 1.9, 9.14], [1.65, 0.95, 10.8], [3.3, 1.9, 14.12], [1.65, 0.95, 15.78], [3.3, 1.9, 17.45], [1.65, 0.95, 20.66], [3.3, 1.9, 22.32], [1.65, 0.95, 23.99], [3.26, 1.88, 27.42], [1.61, 0.97, 29.11], [3.24, 1.99, 30.74], [0.01, 3.8, 7.48], [1.65, 4.76, 9.14], [0.0, 3.8, 10.8], [1.65, 4.76, 14.12], [3.3, 3.81, 15.78], [1.65, 4.76, 17.45], [3.3, 3.81, 20.66], [1.65, 4.76, 22.32], [3.3, 3.81, 23.99], [1.64, 4.72, 27.3], [3.29, 3.85, 29.01], [1.66, 4.89, 30.63], [1.66, 6.66, 7.48], [0.0, 7.61, 9.14], [1.65, 6.66, 10.8], [0.0, 7.62, 14.12], [1.65, 6.67, 15.78], [0.0, 7.62, 17.45], [1.65, 6.67, 20.66], [0.0, 7.62, 22.32], [1.65, 6.67, 23.99], [3.27, 7.58, 27.15], [1.62, 6.7, 28.86], [3.26, 7.72, 30.48], [0.01, 9.52, 7.48], [1.65, 10.47, 9.14], [0.0, 9.52, 10.8], [1.65, 10.48, 14.12], [3.3, 9.52, 15.78], [1.65, 10.48, 17.45], [3.3, 9.52, 20.66], [1.65, 10.48, 22.32], [3.3, 9.52, 23.99], [1.64, 10.48, 27.07], [3.29, 9.54, 28.74], [1.64, 10.48, 30.4], [1.66, 12.37, 7.48], [0.0, 13.33, 9.14], [1.65, 12.37, 10.8], [0.0, 13.33, 14.12], [1.65, 12.38, 15.78], [0.0, 13.33, 17.45], [1.65, 12.38, 20.66], [0.0, 13.33, 22.32], [1.65, 12.38, 23.99], [3.27, 13.38, 27.11], [1.62, 12.37, 28.74], [3.26, 13.25, 30.45], [0.01, 15.23, 7.48], [1.65, 16.18, 9.14], [0.0, 15.23, 10.8], [1.65, 16.19, 14.12], [0.0, 15.24, 15.78], [1.65, 16.19, 17.45], [0.0, 15.24, 20.66], [1.65, 16.19, 22.32], [0.0, 15.24, 23.99], [1.64, 16.24, 27.25], [3.29, 15.21, 28.87], [1.65, 16.07, 30.59], [1.66, 18.09, 7.48], [0.0, 19.04, 9.14], [1.65, 18.09, 10.8], [3.3, 19.05, 14.12], [1.65, 18.1, 15.78], [3.3, 19.05, 17.45], [1.65, 18.1, 20.66], [3.3, 19.05, 22.32], [1.65, 18.1, 23.99], [3.26, 19.08, 27.39], [1.61, 18.06, 29.02], [3.24, 18.97, 30.72], [0.01, 20.95, 7.48], [1.65, 21.9, 9.14], [0.0, 20.95, 10.8], [1.65, 21.91, 14.12], [3.3, 20.95, 15.78], [1.65, 21.91, 17.45], [3.3, 20.95, 20.66], [1.65, 21.91, 22.32], [3.3, 20.95, 23.99], [1.64, 21.91, 27.45], [3.29, 20.94, 29.11], [1.66, 21.91, 30.78], [2.4, 5.57, 42.86], [0.75, 3.93, 42.94], [0.75, 3.94, 40.61], [2.4, 5.57, 40.66], [2.4, 5.57, 38.33], [0.75, 3.94, 38.33], [0.75, 3.93, 36.03], [2.4, 5.57, 36.0], [2.39, 5.56, 33.77], [0.75, 3.92, 33.72], [2.4, 2.3, 42.86], [0.75, 0.67, 42.94], [0.75, 0.67, 40.61], [2.4, 2.3, 40.66], [2.4, 2.3, 38.33], [0.75, 0.67, 38.33], [0.75, 0.67, 36.03], [2.41, 2.3, 36.01], [2.42, 2.3, 33.77], [0.76, 0.66, 33.73], [2.4, 21.9, 42.86], [0.75, 20.26, 42.94], [0.75, 20.27, 40.61], [2.4, 21.9, 40.66], [2.4, 21.9, 38.33], [0.75, 20.26, 38.33], [0.75, 20.27, 36.03], [2.4, 21.9, 36.01], [2.38, 21.9, 33.77], [0.75, 20.27, 33.73], [2.4, 18.63, 42.86], [0.75, 17.0, 42.94], [0.75, 17.0, 40.61], [2.4, 18.63, 40.66], [2.4, 18.63, 38.33], [0.75, 17.0, 38.33], [0.75, 17.0, 36.03], [2.41, 18.64, 36.01], [2.43, 18.64, 33.77], [0.75, 17.02, 33.72], [2.4, 15.37, 42.86], [0.75, 13.73, 42.94], [0.75, 13.73, 40.61], [2.4, 15.36, 40.66], [2.4, 15.37, 38.33], [0.75, 13.73, 38.33], [0.75, 13.74, 36.03], [2.4, 15.37, 36.0], [2.39, 15.38, 33.77], [0.76, 13.75, 33.71], [2.4, 12.1, 42.86], [0.75, 10.47, 42.94], [0.75, 10.47, 40.61], [2.4, 12.1, 40.66], [2.4, 12.1, 38.33], [0.75, 10.47, 38.33], [0.75, 10.47, 36.03], [2.4, 12.1, 36.0], [2.41, 12.11, 33.78], [0.74, 10.47, 33.71], [2.4, 8.84, 42.86], [0.75, 7.2, 42.94], [0.75, 7.2, 40.61], [2.4, 8.83, 40.66], [2.4, 8.84, 38.33], [0.75, 7.2, 38.33], [0.75, 7.2, 36.03], [2.4, 8.83, 36.0], [2.41, 8.83, 33.78], [0.76, 7.19, 33.72]], "largest_force_eV_per_A": 0.013}, "notes_on_the_results": {"known_limit": "Against measurements of liquid metals on crystals with a gap, this method's works of separation did worse than predicting no change. They are those of ideal, clean faces, and can be many times the measured ones, above all on diamond, SiC and nitrides. "}, "run_times": ["structure search with the learned potential PET-MAD and D3 (166 atoms): 153 s on 16 vCPUs (AMD EPYC).", "r²SCAN+rVV10 potentials and edges of a bulk crystal in our DFT code (6 atoms): 6 s on 16 vCPUs (AMD EPYC).", "HSE06 band edges of a bulk crystal in our DFT code (6 atoms): 15 s on 16 vCPUs (AMD EPYC).", "r²SCAN+rVV10 relaxation of a slab in our DFT code, 3 runs (70 to 166 atoms): 84 to 1,910 s each on 16 vCPUs (AMD EPYC, Intel Xeon).", "r²SCAN+rVV10 single point of a slab in our DFT code (166 atoms): 471 s on 60 vCPUs (AMD EPYC).", "r²SCAN+rVV10 single point of a slab in our DFT code, 2 runs (70 to 96 atoms): 86 to 309 s each on 16 vCPUs (Intel Xeon)."]}